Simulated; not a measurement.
{"formula": "BaAl4As2O12", "space_group": "I4/m", "property": "lattice thermal conductivity", "of": {"temperature_K": 600}, "method": {"name": "the phonons' Boltzmann equation with three-phonon, four-phonon and isotope scattering, and wave-like tunnelling between branches, on forces from r²SCAN", "program": "The DFT code, phono3py 4.13 and FourPhonon 1.3, with our own scripts for the force constants", "known_error": "In our test of r²SCAN near 300 K on 44 crystals that are bonded in three dimensions, it lay typically 13% above single crystals' measured values and 50% above polycrystals', and one in ten was off by a factor of 2."}, "notes": ["The crystal is taken as perfectly ordered, and any mixing of its elements on one kind of site, as in a solid solution, would usually lower the conductivity, and greatly if their masses differ widely.", "The conductivity is a mean over directions, for the perfect lattice as it is at 0 K, whether or not that survives to this temperature.", "The force constants were fitted to the forces in 38 randomly displaced supercells, with Born charges found by perturbation theory with r²SCAN.", "The strongest bonds set the cubic forces' share, which says little of a loosely held atom.", "The carriers' medians are weighted by the heat that each mode carries, and that of the free path needn't be the product of the other two. These medians follow whichever modes still carry the heat, so more scattering can raise them.", "Branches are counted from the lowest at each wavevector.", "The phonons' mesh has 90 wavevectors, and a listed mode's share of the heat is that of all its equivalent wavevectors together. The modes nearest Γ also stand for the longer waves that the mesh misses, so their shares, and those of the lowest frequencies, depend on the mesh.", "Tunnelling between branches is in the conductivity, and is left out of the shares of the heat and of the medians.", "Wavevectors q are in the reciprocal axes of the conventional cell.", "The remaining notes are on the crystal's structure and ground state.", "The gap in r²SCAN is typically 20 to 30% too narrow, by our tests."], "structure": {"cell": {"a": 9.646, "c": 8.463}, "sites": [["Ba", "4e", 0, 0, 0.2157], ["Al", "16i", 0.1499, 0.337, 0.1653], ["As", "8h", 0.1672, 0.6505, 0], ["O", "8h", 0.1565, 0.1989, 0], ["O", "8h", 0.1613, 0.4641, 0], ["O", "16i", 0.0429, 0.6681, 0.1625], ["O", "16i", 0.153, 0.2049, 0.3387]], "relaxed_in": "r²SCAN", "starting_structure": "a guess, made by putting other elements into another crystal's structure, and relaxing or resizing it with learned potentials"}, "values": {"conductivity_W_per_m_K": 5.9, "conductivity_by_axis_W_per_m_K": {"a": 5.2, "b": 5.2, "c": 7.3}, "isotopically_pure_conductivity_W_per_m_K": 5.9, "conductivity_in_100_nm_grains_W_per_m_K": 4.6, "conductivity_by_axis_within_one_100_nm_grain_W_per_m_K": {"a": 3.9, "b": 3.9, "c": 6.1}, "frequency_below_which_heat_is_carried_in_100_nm_grains_cm-1": {"50%": 131, "90%": 368}, "percent_of_heat_by_the_lowest_three_branches_in_100_nm_grains": 36, "lattice_thermal_diffusivity_mm2_per_s": 1.6, "isochoric_heat_capacity_MJ_per_m3_K": 3.56, "heat_carriers": {"median_free_path_nm": 17, "median_speed_km_per_s": 3.5, "median_lifetime_ps": 5.7, "percent_of_heat_capacity_that_carries_half_the_heat": 0.83}, "frequency_below_which_heat_is_carried_cm-1": {"50%": 80, "90%": 321}, "percent_of_heat_by_frequency_cm-1": {"0 to 50": 22, "50 to 100": 33, "100 to 150": 12, "150 to 200": 11, "200 to 250": 8, "250 to 300": 3, "300 to 350": 3, "350 to 400": 3, "400 to 450": 1, "over 450": 4}, "percent_of_heat_by_branch": {"1": 27, "2": 15, "3": 5, "4": 7, "5": 1, "6": 1, "7 to 114": 44}, "modes_that_carry_the_most_heat": [{"branch": 1, "at": "q = (1/3, 0, 0)", "equivalent_wavevectors": 4, "frequency_cm-1": 48, "speed_km_per_s": 5.5, "lifetime_ps": 20, "percent_of_heat": 12.7}, {"branch": 4, "at": "q = (1/3, 0, 0)", "equivalent_wavevectors": 4, "frequency_cm-1": 79, "speed_km_per_s": 6.4, "lifetime_ps": 6.9, "percent_of_heat": 5.8}, {"branch": 1, "at": "q = (1/3, 1/3, 0)", "equivalent_wavevectors": 4, "frequency_cm-1": 55, "speed_km_per_s": 4.8, "lifetime_ps": 12, "percent_of_heat": 4.5}, {"branch": 1, "at": "q = (1/3, 0, 1/5)", "equivalent_wavevectors": 8, "frequency_cm-1": 56, "speed_km_per_s": 3.2, "lifetime_ps": 14, "percent_of_heat": 4.5}, {"branch": 2, "at": "q = (1/3, 0, 1/5)", "equivalent_wavevectors": 8, "frequency_cm-1": 61, "speed_km_per_s": 3.2, "lifetime_ps": 12, "percent_of_heat": 3.8}, {"branch": 2, "at": "q = (0, 0, 1/5)", "equivalent_wavevectors": 2, "frequency_cm-1": 37, "speed_km_per_s": 4.5, "lifetime_ps": 30, "percent_of_heat": 3.5}, {"branch": 1, "at": "q = (0, 0, 1/5)", "equivalent_wavevectors": 2, "frequency_cm-1": 37, "speed_km_per_s": 4.5, "lifetime_ps": 30, "percent_of_heat": 3.5}, {"branch": 2, "at": "q = (1/3, 1/3, 1/5)", "equivalent_wavevectors": 8, "frequency_cm-1": 66, "speed_km_per_s": 3.5, "lifetime_ps": 8.9, "percent_of_heat": 3.0}], "heat_capacity_weighted_anharmonic_linewidth_percent_of_frequency": 1.8, "cubic_forces_at_classical_thermal_displacements_percent_of_harmonic": 15, "four_phonon_percent_of_heat_carrying_phonons_scattering": 7, "tunnelling_percent_of_conductivity": 17}, "ground_state": {"method": "r²SCAN", "program": "dft", "energy_above_hull_meV_per_atom": 0, "magnetic_order": "none"}, "notes_on_the_results": {"notes": ["The conductivity would be 8% higher without four-phonon scattering, and unchanged in the relaxation-time approximation.", "Our own correction for the longest sound waves, which phono3py's mesh samples poorly, gives 15% of the conductivity.", "The grains' walls are taken to scatter every phonon. The conductivity in grains includes 1.0 W/(m K) of tunnelling, which was calculated again with the walls' scattering added to the modes' widths. The values by axis within one grain include tunnelling.", "Tunnelling isn't calculated again for the mean values without four-phonon scattering and with one isotope of each element, but is held at 1.0 W/(m K).", "By the fitted force constants, the lowest optical mode at Γ is 69 cm⁻¹, moving the atoms mostly along c, with 76% of its kinetic energy on Ba and 10% on O; and the lowest mode of the waves that double the cell, at q = (1/2, 1/2, 0), is 60 cm⁻¹, moving the atoms mostly along c, with 99% of its kinetic energy on Ba. A mode can be low because its atoms are heavy, so these shares needn't show which atom is held most loosely.", "A separate calculation of its harmonic spectrum, by frozen waves, found no imaginary mode at its own wavevectors."]}, "run_times": {"this_property": ["Drawing of randomly displaced supercells: 4 s on 4 vCPUs (AMD EPYC).", "r²SCAN single point, 42 runs: from 9 s (152 atoms, 1 k-point) to 52 s (190 atoms, 2×2×2 k-mesh) on 16 vCPUs (AMD EPYC), summing to 12 min.", "r²SCAN DFPT permittivity and Born charges with their ground state (38 atoms, 3×3×3 k-mesh, further k-points of its own for the field's response): 19 s on 16 vCPUs (AMD EPYC).", "phono3py and FourPhonon, phonon Boltzmann transport with three-phonon scattering and randomly sampled four-phonon processes, after a fit of force constants to given forces (38 atoms, 90 three-phonon q-points): 4.7 min on 16 vCPUs (Intel Xeon).", "Together these used 4.5 vCPU-hours."]}}